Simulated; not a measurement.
{"formula": "MnThTe3", "space_group": "Cmcm", "property": "magnetic ground state among collinear orders", "method": {"name": "r²SCAN+rVV10", "program": "dft", "known_error": "On insulators without a U in our tests, it told rightly whether a magnet has a net moment or is an antiferromagnet in 124 of 135, missed measured ordered moments by 0.4 μB on average, and gave an order to 9 of 22 that really have none. Its competing phases and elements may have used any of our builds. Put on one zero, their energies agreed within 0.13 meV per atom in nine of ten, but about one magnetic run in fifty ended in another state."}, "notes": ["The moments are spins alone, and a site's is that within a sphere whose radius is about 0.4 of its atom's shortest bond.", "The values with spin–orbit coupling rest on a further run, with no atom moved and the spins started along c. All the others leave it out.", "Without a U, the gap in r²SCAN+rVV10 of a compound with moments on an open d shell can be several times too narrow.", "With spin–orbit coupling a gap in r²SCAN+rVV10 is usually too narrow, so it needn't be nearer the real one than the gap without."], "caution": "Some of these results are doubtful; see the notes after them.", "structure": {"cell": {"a": 4.295, "b": 13.674, "c": 10.011}, "sites": [["Mn", "4a", 0, 0, 0], ["Th", "4c", 0, 0.2484, 0.25], ["Te", "4c", 0, 0.9187, 0.25], ["Te", "8f", 0, 0.3565, 0.5557]], "relaxed_in": "r²SCAN+rVV10", "starting_structure": "a guess, made by putting other elements into another crystal's structure, and relaxing or resizing it with learned potentials"}, "values": {"magnetic_order": "antiferromagnetic", "kind_of_order_is_decided_in_this_method": true, "net_moment_μB_per_formula_unit": 0.0, "site_moments_μB": {"Mn": [4.35, -4.35]}, "with_spin_orbit": {"sizes_of_spin_moments_μB": {"Mn": 4.35}}, "without_it_on_the_same_k_points": {"sizes_of_spin_moments_μB": {"Mn": 4.35}}, "list_of_orders": [{"order": "the ground state's order (spins opposed in all of the Mn–Mn pairs at 4.29 Å, all at 5.01 Å and half at 7.20 Å)", "energy_meV_per_magnetic_atom": -20}, {"order": "spins opposed in none of the Mn–Mn pairs at 4.29 Å, all at 5.01 Å and none at 7.20 Å", "energy_meV_per_magnetic_atom": -18.3}, {"order": "spins opposed in all of the Mn–Mn pairs at 4.29 Å, half at 5.01 Å and half at 7.20 Å", "energy_meV_per_magnetic_atom": -17.7}, {"order": "spins opposed in none of the Mn–Mn pairs at 4.29 Å, all at 5.01 Å and all at 7.20 Å", "energy_meV_per_magnetic_atom": -15.6}, {"order": "parallel spins", "energy_meV_per_magnetic_atom": 0}]}, "ground_state": {"method": "r²SCAN+rVV10", "program": "dft", "energy_above_hull_meV_per_atom": 0}, "notes_on_the_results": {"notes": ["By their coarse meshes of k-points, the list's energies can be several meV off.", "Spins are opposed in all of the Mn–Mn pairs at 4.30 Å and in all at 5.01 Å. The spins form alternating (112) layers, 3.2 Å apart.", "This is the lowest state found from nine collinear starts. The list's distances and energies, per Mn, are from rougher runs with fewer k-points, on the structure relaxed from parallel spins. With the two compared states relaxed and with the full k-points, this state lies 21 meV per Mn below parallel spins. The list leaves out further states, from −14.0 up. In the list, the state at 0 is a metal.", "The ground state's band edges weren't searched for again with spin–orbit coupling, so its gap with that may be too wide."]}}